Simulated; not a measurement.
{"formula": "Au3Al2", "space_group": "Pnma", "property": "plasma frequency and Fermi velocity", "method": {"name": "r²SCAN", "program": "The DFT code and BoltzTraP2 26.3.1", "known_error": "In our tests on 28 metals, its plasma frequencies missed the measured ones by 13% in the median and were mostly too high, most of all in the magnets Fe and FeSn, at 1.7 and 2.6 times the measured."}, "notes": ["BoltzTraP2 interpolated the bands from 1836 irreducible k-points. The sums over the Fermi surface are at 300 K, without spin–orbit coupling. The plasma frequency is Drude's, unscreened. All electrons are taken to have one mean free path λ, which isn't calculated. Correlations that make electrons heavier are left out."], "caution": "The crystal's structure or ground state is in some doubt; see the notes after the results.", "structure": {"cell": {"a": 12.099, "b": 3.662, "c": 7.98}, "sites": [["Au", "4c", 0.0229, 0.25, 0.1265], ["Au", "4c", 0.1566, 0.25, 0.4424], ["Au", "4c", 0.1713, 0.25, 0.8182], ["Al", "4c", 0.2365, 0.25, 0.1296], ["Al", "4c", 0.4883, 0.25, 0.8535]], "relaxed_in": "r²SCAN", "starting_structure": "a guess, made by putting other elements into another crystal's structure, and relaxing or resizing it with learned potentials"}, "values": {"plasma_frequency_eV": 4.16, "rms_fermi_velocity_1e5_m_per_s": 7.26, "resistivity_times_mean_free_path_1e-16_ohm_m2": 21.9, "lowest_plasma_frequency_eV": 3.69, "highest_plasma_frequency_eV": 4.7, "resistivity_times_mean_free_path_along_best_axis_1e-16_ohm_m2": 18.4, "resistivity_times_mean_free_path_along_worst_axis_1e-16_ohm_m2": 25.2}, "ground_state": {"method": "r²SCAN", "program": "dft", "energy_above_hull_meV_per_atom": 7, "magnetic_order": "none"}, "notes_on_the_results": {"notes": ["The plasma frequency is 4.70 eV along b, 4.02 along c and 3.69 along a, with a root mean square of 4.16. On their own k-mesh, these sums have 0.22 states per eV and atom at the Fermi level.", "The resistivity times λ is 18.4 × 10⁻¹⁶ Ω m² along b, 23.3 along c and 25.2 along a, with a harmonic mean of 21.9.", "The remaining notes are on the crystal's structure and ground state.", "Learned potentials relaxed some other structures of this formula and put them higher, and DFT didn't calculate them, so one may still be lower."]}, "run_times": {"this_property": ["r²SCAN single point with band energies, 11 runs (20 atoms, 144 k-points): from 20 s to 92 s (both of those: bands at 320 k-points) on 16 vCPUs, summing to 8.1 min.", "BoltzTraP2, band interpolation and Boltzmann transport, 5 runs (20 atoms, 8 bands): from 5 s (50 irreducible k-points) to 37 s (1,836 irreducible k-points) on 4 vCPUs, summing to 71 s.", "Together these used 2.2 vCPU-hours."]}}